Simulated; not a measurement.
{"material": "P-4m2 AlGaAs₂(100) [zincblende (110)] on I-42d CuAlSe₂(110)", "family": "junctions of semiconductors and insulators", "design": {"substrate": "CuAlSe2", "film": "AlGaAs2", "fit": 1}, "method": "One abrupt interface between two stoichiometric slabs in vacuum, at 0 K, with the film strained to the substrate. Indices are on the axes of each space group's standard setting. Each crystal was relaxed beforehand in r²SCAN+rVV10 in VASP. The learned potential PET-MAD ranked its faces and endings, and with D3 chose the arrangement, and but for magnetic metals and some other magnets set the film's thinning and inner displacements and each slab's far face, which DFT holds as they are. r²SCAN+rVV10 in our DFT code (PAW, 480 eV, dipole correction) relaxed up to 6 Å on each side of the interface, and the same atoms of each slab alone, for up to three pairs of endings. The values are those of the pair with the highest work of separation less the cost of its two cuts, which is the potential's less what the bare slabs gain in DFT. Band edges are those of the unstrained bulk crystals in HSE06, plus any spin–orbit shift from r²SCAN in VASP, lined up by the atoms' potentials in each slab's middle, and followed to the interface along any field there.", "check_against_measurements": {"summary": "The valence offsets were compared with published measurements on 103 pairs, whatever face was measured, and the conduction offsets on 40, many of them derived from measured gaps. They were 0.91 and 0.93 eV off (root mean square). Half of the valence offsets were within 0.38 eV, but 19 missed by over 1 eV, and the worst by 3.9 eV. Sorted afterwards, those with a face that is said to be made neutral by a partly filled plane, or with a warning of a field, did no better than predicting no change, and those with a gap of over 6 eV were about 1.2 eV off. The work and the dipole are unchecked. About a fifth of the library was added after this comparison: most of its magnets, ordered alloys and semimetals, every crystal of over 24 atoms, and those with Pr, Nd or a noble gas.", "properties": {"valence offset": {"bar": "missed, with a mean error in a change of 0.92 eV, against a bar of 0.35 and 1.76 for predicting no change", "least_change_taken_as_resolved": "0.95 eV"}, "conduction offset": {"bar": "missed, with a mean error in a change of 0.70 eV, against a bar of 0.35 and 1.42 for predicting no change", "least_change_taken_as_resolved": "0.95 eV"}}}, "known_limit": "Our DFT code often warns that a k-mesh, which is shifted off Γ, lacks the crystal's symmetry. For 107 bulk crystals with that warning, the HSE06 gaps were within 0.1 eV of VASP's. Its effect on the slabs is untested.", "warnings": ["Under this face, AlGaAs₂'s ordered cell has planes with unlike shares of Ga and Al, where a random alloy's are alike. So its bare levels and the values belong to this ordering and ending, and needn't be the alloy's.", "AlGaAs₂ is a small ordered cell, which stands for a crystal whose mixed atoms are usually disordered. Its gap and band edges may differ from a random one's by a few tenths of an eV.", "Nothing tests how far the two crystals would react in time, or whether this interface could be grown. Other faces, endings or oxygen contents can give very different values."], "substrate": {"formula": "CuAlSe2", "space_group": "I-42d", "lattice_lengths_A": [5.575, 5.575, 11.013], "face": "(110)", "cells_in_the_ending": 1, "outer_planes_before_relaxing": "CuAlSe₂, CuAlSe₂ at 2.0 Å", "on_the_relaxed_bare_face": "each element's outermost atom lies at a depth of 0.0 Å for Se, 1.0 Å for Cu and 1.0 Å for Al", "hse06_gap_eV": 2.31, "r2scan_rvv10_gap_without_spin_orbit_coupling_eV": 1.52, "spin_orbit_coupling_included": true, "bare_ionisation_energy_eV": 5.98, "bare_electron_affinity_eV": 3.67}, "film": {"formula": "AlGaAs2", "space_group": "P-4m2", "lattice_lengths_A": [3.996, 3.996, 5.672], "face": "(100)", "cells_in_the_ending": 1, "outer_planes_before_relaxing": "AlAs, GaAs at 2.0 Å", "on_the_relaxed_bare_face": "each element's outermost atom lies at a depth of 0.0 Å for As, 0.7 Å for Al and 2.2 Å for Ga", "note": "The lattice lengths are the unstrained crystal's, and the bare levels the strained film's.", "hse06_gap_eV": 1.75, "r2scan_rvv10_gap_without_spin_orbit_coupling_eV": 1.46, "spin_orbit_coupling_included": true, "bare_ionisation_energy_eV": 5.33, "bare_electron_affinity_eV": 3.58}, "fit": "2 cells of AlGaAs₂(100) on 1 of CuAlSe₂(110), with [01-1] along [1-11], in 43.4 Å² and 96 atoms; the film is strained by −1.3% and −2.9% in the plane and +1.5% along its normal", "values": {"valence_offset_eV": 0.6, "conduction_offset_eV": 0.04, "work_of_separation_J_per_m2": 1.55, "shortest_distance_across_A": 2.33, "interface_dipole_eV": -0.05, "alignment": "between types I and II, as the two conduction edges are nearly level"}, "standard_errors": {}, "definitions": {"valence_offset_eV": "The film's valence edge less the substrate's.", "conduction_offset_eV": "The film's conduction edge less the substrate's.", "work_of_separation_J_per_m2": "The energy to part the interface into two relaxed slabs, with the film still strained.", "shortest_distance_across_A": "The shortest distance between an atom of the substrate and one of the film.", "interface_dipole_eV": "How far joining raises the film's levels against the substrate's, from where a common vacuum level puts them."}, "search": ["the learned potential PET-MAD, with D3's dispersion, relaxed 32 placings of 2 pairs of endings, and has a work of separation of 1.53 J/m² for this one", "CuAlSe₂ ends, before relaxing and in one cell of its face, in CuAlSe₂, CuAlSe₂ at 2.0 Å", "AlGaAs₂ ends, before relaxing and in one cell of its face, in AlAs, GaAs at 2.0 Å", "AlGaAs₂'s indices are on its ordered cell's axes, and its (100) is the (110) face of its parent zincblende"], "other_endings": ["in the same DFT with AlGaAs₂ ending in GaAs, AlAs at 2.0 Å, which ranks 0.21 J/m² behind: valence offset +0.43 eV, conduction offset −0.13 eV, dipole −0.12 eV and work of separation 1.33 J/m², with a bare ionisation energy of 5.43 eV for AlGaAs₂ and As–Cu nearest across (its joined cell's furthest atom, of Ga, moved 0.17 Å)"], "bonding": "shortest distance across 2.33 Å (As–Cu, the film's atom first); contacts within 1.17 times their covalent radii and 0.7 Å of both atoms' shortest: As–Cu 2.3 per nm² at 2.33 Å, As–Al 2.3 per nm² at 2.42 Å, Al–Se 4.6 per nm² at 2.42–2.51 Å", "structure": {"cell_A": [[6.772, 0.0, 0.0], [-2.182, 6.411, 0.0], [0.0, 0.0, 60.48]], "symbols": "Se Cu Al Se Se Cu Al Se Se Cu Al Se Se Cu Al Se Se Cu Al Se Se Cu Al Se Se Cu Al Se Se Cu Al Se Se Cu Al Se Se Cu Al Se Se Cu Al Se Se Cu Al Se Ga As Al As Ga As Al As Ga As Al As Ga As Al As Ga As Al As Ga As Al As Ga As Al As Ga As Al As Ga As Al As Ga As Al As Ga As Al As Ga As Al As", "substrate_atoms": 48, "positions_from_the_learned_potential_A": [[3.43, 2.43, 6.94], [5.29, 3.4, 7.94], [3.07, 0.43, 7.98], [-1.09, 5.7, 7.33], [2.34, 5.48, 9.27], [2.54, 2.91, 9.08], [4.54, 6.4, 9.28], [0.11, 2.39, 9.34], [-1.07, 5.61, 11.27], [1.21, 6.39, 11.19], [-1.06, 3.22, 11.25], [3.46, 2.4, 11.27], [0.03, 2.41, 13.22], [6.77, 0.0, 13.23], [2.3, 3.21, 13.23], [2.32, 5.6, 13.24], [3.41, 2.4, 15.19], [5.68, 3.21, 15.2], [3.39, 0.0, 15.2], [-1.06, 5.62, 15.21], [2.33, 5.62, 17.16], [2.3, 3.21, 17.17], [6.77, 0.0, 17.17], [0.02, 2.4, 17.18], [-1.07, 5.6, 19.13], [3.39, 0.0, 19.14], [5.68, 3.21, 19.14], [3.42, 2.41, 19.15], [0.03, 2.41, 21.11], [6.77, 0.0, 21.11], [2.3, 3.21, 21.11], [2.32, 5.6, 21.12], [3.41, 2.4, 23.08], [5.68, 3.21, 23.08], [3.39, 0.0, 23.08], [-1.06, 5.62, 23.09], [2.33, 5.61, 25.04], [2.29, 3.2, 25.05], [4.58, 6.41, 25.04], [0.02, 2.4, 25.08], [-1.07, 5.61, 26.99], [1.2, 6.4, 27.01], [5.65, 3.22, 27.01], [3.41, 2.4, 27.03], [0.07, 2.36, 28.96], [4.6, 6.31, 29.03], [2.37, 3.22, 29.05], [2.31, 5.59, 28.97], [2.05, 3.34, 52.82], [2.25, 5.62, 53.54], [1.32, 6.29, 51.36], [3.51, 2.3, 51.22], [2.38, 3.11, 49.2], [2.38, 5.53, 49.26], [1.3, 6.3, 47.2], [3.5, 2.3, 47.2], [2.4, 3.1, 45.17], [2.41, 5.53, 45.17], [1.3, 6.3, 43.15], [3.5, 2.3, 43.15], [2.4, 3.1, 41.12], [2.41, 5.53, 41.12], [1.3, 6.3, 39.09], [3.5, 2.3, 39.09], [2.4, 3.1, 37.06], [2.41, 5.53, 37.06], [1.31, 6.3, 35.03], [3.51, 2.31, 35.04], [2.39, 3.12, 33.03], [2.42, 5.54, 33.01], [1.24, 6.29, 31.03], [3.49, 2.31, 30.99], [6.52, 0.14, 52.82], [-0.05, 2.42, 53.54], [-0.98, 3.09, 51.36], [-0.97, 5.51, 51.22], [-2.1, 6.31, 49.2], [0.08, 2.33, 49.26], [-0.99, 3.09, 47.2], [-0.97, 5.5, 47.2], [-2.08, 6.31, 45.17], [0.11, 2.32, 45.17], [-0.99, 3.09, 43.15], [-0.97, 5.5, 43.15], [-2.08, 6.31, 41.12], [0.11, 2.32, 41.12], [-0.99, 3.09, 39.09], [-0.97, 5.5, 39.09], [-2.08, 6.31, 37.06], [0.11, 2.32, 37.06], [-0.98, 3.1, 35.03], [-0.97, 5.51, 35.05], [-2.04, 6.28, 33.0], [0.11, 2.3, 33.0], [-1.02, 3.21, 31.06], [-1.04, 5.58, 30.92]], "relaxed_positions_A": [[3.43, 2.43, 6.94], [5.29, 3.4, 7.94], [3.07, 0.43, 7.98], [-1.09, 5.7, 7.33], [2.34, 5.48, 9.27], [2.54, 2.91, 9.08], [4.54, 6.4, 9.28], [0.11, 2.39, 9.34], [-1.07, 5.61, 11.27], [1.21, 6.39, 11.19], [-1.06, 3.22, 11.25], [3.46, 2.4, 11.27], [0.03, 2.41, 13.22], [6.77, 0.0, 13.23], [2.3, 3.21, 13.23], [2.32, 5.6, 13.24], [3.41, 2.4, 15.19], [5.68, 3.21, 15.2], [3.39, 0.0, 15.2], [-1.06, 5.62, 15.21], [2.33, 5.62, 17.16], [2.3, 3.21, 17.17], [6.77, 0.0, 17.17], [0.02, 2.4, 17.18], [-1.07, 5.6, 19.13], [3.39, 0.0, 19.14], [5.68, 3.21, 19.14], [3.42, 2.41, 19.15], [0.03, 2.41, 21.11], [6.77, 0.0, 21.11], [2.3, 3.21, 21.11], [2.32, 5.6, 21.12], [3.41, 2.4, 23.08], [5.68, 3.21, 23.08], [3.39, 0.0, 23.08], [-1.06, 5.62, 23.09], [2.33, 5.61, 25.04], [2.29, 3.2, 25.05], [4.58, 6.41, 25.04], [0.02, 2.4, 25.08], [-1.07, 5.61, 26.99], [1.2, 6.4, 27.01], [5.65, 3.22, 27.01], [3.41, 2.4, 27.03], [0.07, 2.36, 28.96], [4.6, 6.31, 29.03], [2.37, 3.22, 29.05], [2.31, 5.59, 28.97], [2.05, 3.34, 52.82], [2.25, 5.62, 53.54], [1.32, 6.29, 51.36], [3.51, 2.3, 51.22], [2.38, 3.11, 49.2], [2.38, 5.53, 49.26], [1.3, 6.3, 47.2], [3.5, 2.3, 47.2], [2.4, 3.1, 45.17], [2.41, 5.53, 45.17], [1.3, 6.3, 43.15], [3.5, 2.3, 43.15], [2.4, 3.1, 41.12], [2.41, 5.53, 41.12], [1.3, 6.3, 39.09], [3.5, 2.3, 39.09], [2.4, 3.1, 37.06], [2.41, 5.53, 37.06], [1.31, 6.3, 35.03], [3.51, 2.31, 35.04], [2.39, 3.12, 33.03], [2.42, 5.54, 33.01], [1.24, 6.29, 31.03], [3.49, 2.31, 30.99], [6.52, 0.14, 52.82], [-0.05, 2.42, 53.54], [-0.98, 3.09, 51.36], [-0.97, 5.51, 51.22], [-2.1, 6.31, 49.2], [0.08, 2.33, 49.26], [-0.99, 3.09, 47.2], [-0.97, 5.5, 47.2], [-2.08, 6.31, 45.17], [0.11, 2.32, 45.17], [-0.99, 3.09, 43.15], [-0.97, 5.5, 43.15], [-2.08, 6.31, 41.12], [0.11, 2.32, 41.12], [-0.99, 3.09, 39.09], [-0.97, 5.5, 39.09], [-2.08, 6.31, 37.06], [0.11, 2.32, 37.06], [-0.98, 3.1, 35.03], [-0.97, 5.51, 35.05], [-2.04, 6.28, 33.0], [0.11, 2.3, 33.0], [-1.02, 3.21, 31.06], [-1.04, 5.58, 30.92]], "largest_force_eV_per_A": 0.072}, "run_times": ["structure search with the learned potential PET-MAD and D3 (96 atoms): 203 s on 16 vCPUs (AMD EPYC).", "r²SCAN+rVV10 potentials and edges of a bulk crystal in our DFT code, 2 runs (4 to 8 atoms): 7 s each on 16 vCPUs (AMD EPYC, Intel Xeon).", "HSE06 band edges of a bulk crystal in our DFT code, 2 runs (4 to 8 atoms): 9 to 10 s each on 16 vCPUs (AMD EPYC).", "r²SCAN+rVV10 relaxation of a slab in our DFT code, 5 runs (48 to 96 atoms): 40 to 483 s each on 16 vCPUs (AMD EPYC, Intel Xeon).", "r²SCAN+rVV10 single point of a slab in our DFT code, 5 runs (48 to 96 atoms): 25 to 229 s each on 16 vCPUs (AMD EPYC, Intel Xeon)."]}